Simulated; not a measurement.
{"subject": "Diffusion of Mg along the coincidence interface of Cu(111) with N-terminated WC-type TaN(0001)", "series": ["Solutes and the host's own atoms diffusing along the coincidence interface of Cu(111) with N-terminated WC-type TaN(0001), in which the moving element changes", "Diffusion of Mg along interfaces of Cu (fcc), in which the liner or cap changes"], "method": "Plane-wave PAW r²SCAN, at a cutoff of 510 eV, with no spin–orbit coupling, zero-point energy, tunnelling or entropy. The periodic cell has 147 sites and one defect, 8.8 Å from its images. Its size is fixed, as are the atoms at its second interface, 14.0 Å away through the Cu and 9.9 Å on the other side. The perfect crystal's cell has 108 sites, and meshes that are about as dense. A learned potential proposed the defect's forms and the hops between them, some of several atoms at once, from 4.5 Å into the Cu, where heights are negative, to 1.0 Å beyond the interface. The guest wasn't tried on the sites of the TaN or inside that, where it may lie lower. An optimiser of ours then relaxed on r²SCAN's forces the forms that might be lowest, and the forms and saddles of the lowest routes, aiming at 0.03 eV/Å, on 6 k-points and with a Gaussian smearing of 0.25 eV. Those runs had no spin. Hops in which atoms pass from site to site in a ring round the cell were left out. Each relaxed hop was traced from end to end, in steps that move no atom by more than about 1 Å, so a short one may have no points but its ends and its top. No frequencies were calculated. Each energy is a single point on 35 k-points, with a search for lower electronic states, extrapolated from a smearing of 0.15 eV. There the program solves a few k-points and interpolates to the rest, and the search's trials take a coarser mesh. The other methods are such single points on r²SCAN's deciding structures, on 35 k-points, scaled to their own volume of Cu: PBEsol (480 eV, lengths × 0.9964) and RPBE (480 eV, lengths × 1.0269). Lengths, charges and moments are r²SCAN's. A route is a chain of hops that carries Mg on without end, at least partly along the named direction, and its migration barrier is its highest point over that defect's lowest form. A guest and its vacancy or extra atom travel together, within about half the cell's width, so routes on which they part are left out. Each activation energy counts from the lowest state in its own cell, so where the interface binds the mover it can have a higher one than the crystal and still carry more. An activation energy adds the cost of forming that defect from the lowest state of Mg in the same cell, with the host's atoms taken from or given to the perfect crystal.", "known_errors": "In random cases without a gap, a second search, twice as hard and on another potential, changed the easiest direction's value by 0.03 eV on average (2% of the mean value), and by over 0.1 eV in 4 of 32, and the other direction's by 0.02 eV on average (1% of the mean value), and by over 0.1 eV in 3 of 32. In tests, mostly of metals' grain boundaries, a new search in a cell of about twice the area changed the easiest direction's value by 0.15 eV on average (8% of the mean value), and by over 0.1 eV in 7 of 12, and the other direction's by 0.13 eV on average (6% of the mean value), and by over 0.1 eV in 3 of 11. One ordered boundary or interface at 0 K isn't a real one, which is more disordered and has many routes.", "lab_check": "This sort missed its lab check, of activation energies along wires' interfaces. Differences between liners or caps were off by 0.39 eV, or 128% of their measured size. Real liners and caps are often amorphous, and ours are crystals.", "clean_interface": {"method": "r²SCAN", "surface_cells_of_wire_and_partner": [4, 3], "angle_between_their_shortest_lattice_vectors_deg": 30.0, "wire_strain_percent": 0, "partner_principal_strains_percent": [-0.6, -0.6], "wire_thickness_A": 14.0, "partner_thickness_A": 9.9, "wire_atoms_in_a_full_layer": 12, "wire_atoms_added_at_the_interface": 0, "wires_outer_layers": [{"atoms": 12, "spacing_from_the_partners_first_layer_A": 1.65}], "pairs_across_the_interface": {"Cu-N": {"shortest_A": 1.88, "within_2.44_A": {"pairs_per_nm2": 31.6, "mean_A": 2.1}}, "Cu-Ta": {"shortest_A": 2.92, "within_3.62_A": {"pairs_per_nm2": 40.6, "mean_A": 3.34}}}, "work_of_parting_one_layer_within_the_wire_J_m2": 3.32, "found_by": "learned potentials' searches over translations and the number of the wire's atoms, with the lowest forms relaxed in r²SCAN. The orientation and termination were chosen, and the interface was kept sharp."}, "in_the_perfect_crystal": [{"defect": "Mg on a site", "searched": {"PET-MAD": {"starts": 5, "forms": 1}, "r²SCAN": {"forms": 1}}, "forms": [{"form": "A", "Mg": {"neighbours_A": {"Cu": [2.58, 2.58, 2.58, 2.58, 2.58, 2.58, 2.58, 2.58, 2.58, 2.58, 2.58, 2.58]}, "next_atom_beyond_those_A": 3.57, "Voronoi_volume_A3": 12.2, "from_the_nearest_Cu_site_A": 0.0, "Bader_charge_e": 1.59}, "over_the_lowest_form_eV": {"r²SCAN": 0.0}}], "lowest_form_over_the_lowest_state_of_Mg_here_eV": {"r²SCAN": 0.0, "PBEsol": 0.0, "RPBE": 0.0}}, {"defect": "Mg in place of Cu, with one Cu vacancy", "searched": {"PET-MAD": {"starts": 20, "forms": 6, "paths": 9}, "r²SCAN": {"forms": 2, "paths": 2, "further_tops_looked_at": 1}}, "forms": [{"form": "A", "Mg": {"neighbours_A": {"Cu": [2.53, 2.53, 2.53, 2.53, 2.57, 2.57, 2.66, 2.66, 2.66, 2.66, 2.74]}, "next_atom_beyond_those_A": 3.36, "Voronoi_volume_A3": 13.7, "from_the_nearest_Cu_site_A": 0.22, "Bader_charge_e": 1.58}, "emptiest_Cu_site_before_it_was_emptied": {"neighbours_A": {"Cu": [2.53, 2.53, 2.53, 2.53, 2.53, 2.53, 2.53, 2.53, 2.53, 2.53, 2.53, 2.53]}, "next_atom_beyond_those_A": 3.58, "Voronoi_volume_A3": 11.4}, "nearest_atom_to_that_site_now_A": 2.31, "Mg_to_that_A": 2.31, "over_the_lowest_form_eV": {"r²SCAN": 0.0}}, {"form": "B", "Mg": {"neighbours_A": {"Cu": [2.57, 2.58, 2.58, 2.58, 2.58, 2.58, 2.58, 2.59, 2.59, 2.59, 2.59, 2.59]}, "next_atom_beyond_those_A": 3.55, "Voronoi_volume_A3": 12.2, "from_the_nearest_Cu_site_A": 0.02, "Bader_charge_e": 1.59}, "emptiest_Cu_site_before_it_was_emptied": {"neighbours_A": {"Cu": [2.53, 2.53, 2.53, 2.53, 2.53, 2.53, 2.53, 2.53, 2.53, 2.53, 2.53, 2.53]}, "next_atom_beyond_those_A": 3.58, "Voronoi_volume_A3": 11.4}, "nearest_atom_to_that_site_now_A": 2.46, "Mg_to_that_A": 4.36, "over_the_lowest_form_eV": {"r²SCAN": 0.14}}], "lowest_form_over_the_lowest_state_of_Mg_here_eV": {"r²SCAN": 1.02, "PBEsol": 1.09, "RPBE": 0.89}, "main_hops": [{"hop": 1, "between_forms": ["A", "A"], "atoms_that_move_A": [["Mg", 2.08]], "Mg_at_the_top": {"neighbours_A": {"Cu": [2.42, 2.42, 2.42, 2.42, 2.77, 2.77, 2.77, 2.77]}, "next_atom_beyond_those_A": 3.29, "Voronoi_volume_A3": 15.1, "Bader_charge_e": 1.58}, "top_over_its_two_ends_eV": {"r²SCAN": [0.35, 0.35]}, "top_over_the_lowest_form_eV": {"r²SCAN": 0.35}}, {"hop": 2, "between_forms": ["A", "B"], "atoms_that_move_A": [["Cu", 2.44]], "Cu_at_the_top": {"neighbours_A": {"Cu": [2.33, 2.34, 2.34, 2.34]}, "next_atom_beyond_those_A": 2.7, "Voronoi_volume_A3": 14.4, "Bader_charge_e": 0.04}, "top_over_its_two_ends_eV": {"r²SCAN": [0.77, 0.63]}, "top_over_the_lowest_form_eV": {"r²SCAN": 0.77}}], "lowest_route_in_any_direction": {"hops_in_a_repeat": 7, "repeat_A": 2.53, "highest_hop": 2, "migration_barrier_eV": {"r²SCAN": 0.77, "PBEsol": 0.79, "RPBE": 0.66}}}, {"defect": "Mg as an interstitial, or on a site beside an interstitial Cu atom", "not_calculated": "The learned potential put this defect's forms, and any routes that it found, over 1 eV above another's."}], "at_the_interface": [{"defect": "Mg on a site", "searched": {"PET-MAD": {"starts": 20, "forms": 4}, "r²SCAN": {"forms": 1}}, "forms": [{"form": "A", "Mg": {"height_A": -0.6, "neighbours_A": {"N": [2.06, 2.06]}, "next_atom_beyond_those_A": 2.54, "Voronoi_volume_A3": 11.2, "from_the_nearest_Cu_site_A": 0.38, "Bader_charge_e": 1.66}, "over_the_lowest_form_eV": {"r²SCAN": 0.0}}], "lowest_form_over_the_lowest_state_of_Mg_here_eV": {"r²SCAN": 0.0, "PBEsol": 0.0, "RPBE": 0.0}}, {"defect": "Mg in place of Cu, with one Cu vacancy", "searched": {"PET-MAD": {"starts": 96, "forms": 62, "paths": 100}, "r²SCAN": {"forms": 8, "paths": 11, "further_tops_looked_at": 2}}, "forms": [{"form": "A", "Mg": {"height_A": -0.54, "neighbours_A": {"N": [2.01, 2.1]}, "next_atom_beyond_those_A": 2.4, "Voronoi_volume_A3": 12.4, "from_the_nearest_Cu_site_A": 0.57, "Bader_charge_e": 1.67}, "emptiest_Cu_site_before_it_was_emptied": {"height_A": -0.77, "neighbours_A": {"N": [2.13, 2.14]}, "next_atom_beyond_those_A": 2.48, "Voronoi_volume_A3": 10.9}, "nearest_atom_to_that_site_now_A": 2.16, "Mg_to_that_A": 2.23, "over_the_lowest_form_eV": {"r²SCAN": 0.0}}, {"form": "B", "Mg": {"height_A": -0.54, "neighbours_A": {"N": [2.01, 2.11]}, "next_atom_beyond_those_A": 2.39, "Voronoi_volume_A3": 12.4, "from_the_nearest_Cu_site_A": 0.58, "Bader_charge_e": 1.67}, "emptiest_Cu_site_before_it_was_emptied": {"height_A": -0.77, "neighbours_A": {"N": [2.13, 2.14]}, "next_atom_beyond_those_A": 2.48, "Voronoi_volume_A3": 10.9}, "nearest_atom_to_that_site_now_A": 2.16, "Mg_to_that_A": 2.21, "over_the_lowest_form_eV": {"r²SCAN": 0.01}}, {"form": "C", "Mg": {"height_A": -0.67, "neighbours_A": {"N": [2.05, 2.12]}, "next_atom_beyond_those_A": 2.5, "Voronoi_volume_A3": 12.4, "from_the_nearest_Cu_site_A": 0.2, "Bader_charge_e": 1.65}, "emptiest_Cu_site_before_it_was_emptied": {"height_A": -0.77, "neighbours_A": {"N": [2.13, 2.14]}, "next_atom_beyond_those_A": 2.48, "Voronoi_volume_A3": 10.9}, "nearest_atom_to_that_site_now_A": 2.17, "Mg_to_that_A": 2.38, "over_the_lowest_form_eV": {"r²SCAN": 0.14}}, {"form": "D", "Mg": {"height_A": -0.66, "neighbours_A": {"N": [2.05, 2.11]}, "next_atom_beyond_those_A": 2.5, "Voronoi_volume_A3": 12.3, "from_the_nearest_Cu_site_A": 0.21, "Bader_charge_e": 1.65}, "emptiest_Cu_site_before_it_was_emptied": {"height_A": -0.77, "neighbours_A": {"N": [2.13, 2.14]}, "next_atom_beyond_those_A": 2.48, "Voronoi_volume_A3": 10.9}, "nearest_atom_to_that_site_now_A": 2.17, "Mg_to_that_A": 2.39, "over_the_lowest_form_eV": {"r²SCAN": 0.15}}], "lowest_form_over_the_lowest_state_of_Mg_here_eV": {"r²SCAN": 0.14, "PBEsol": 0.25, "RPBE": 0.05}, "main_hops": [{"hop": 1, "between_forms": ["A", "C"], "atoms_that_move_A": [["Mg", 2.06]], "Mg_at_the_top": {"height_A": -0.69, "neighbours_A": {"N": [1.96, 2.28], "Cu": [2.34, 2.46, 2.5]}, "next_atom_beyond_those_A": 2.88, "Voronoi_volume_A3": 13.8, "Bader_charge_e": 1.66}, "top_over_its_two_ends_eV": {"r²SCAN": [0.62, 0.48]}, "top_over_the_lowest_form_eV": {"r²SCAN": 0.62}}, {"hop": 2, "between_forms": ["one that isn't listed", "one that isn't listed"], "atoms_that_move_A": [["Cu", 2.2]], "Cu_at_the_top": {"height_A": -0.96, "neighbours_A": {"N": [1.88]}, "next_atom_beyond_those_A": 2.27, "Voronoi_volume_A3": 13.1, "Bader_charge_e": 0.32}, "top_over_the_lowest_form_eV": {"r²SCAN": 0.63}}, {"hop": 3, "between_forms": ["one that isn't listed", "one that isn't listed"], "atoms_that_move_A": [["Cu", 2.3], ["Mg", 0.98]], "Mg_at_the_top": {"height_A": -0.65, "neighbours_A": {"N": [2.1, 2.11]}, "next_atom_beyond_those_A": 2.45, "Voronoi_volume_A3": 12.0, "Bader_charge_e": 1.66}, "top_over_the_lowest_form_eV": {"r²SCAN": 0.67}}, {"hop": 4, "between_forms": ["one that isn't listed", "one that isn't listed"], "atoms_that_move_A": [["Cu", 2.28], ["Mg", 0.98]], "Mg_at_the_top": {"height_A": -0.66, "neighbours_A": {"N": [2.11, 2.11]}, "next_atom_beyond_those_A": 2.44, "Voronoi_volume_A3": 12.1, "Bader_charge_e": 1.66}, "top_over_the_lowest_form_eV": {"r²SCAN": 0.72}}, {"hop": 5, "between_forms": ["B", "D"], "atoms_that_move_A": [["Cu", 2.28]], "Cu_at_the_top": {"height_A": -0.83, "neighbours_A": {"N": [1.93, 2.58], "Cu": [2.25, 2.4, 2.58], "Mg": [2.43]}, "next_atom_beyond_those_A": 2.69, "Voronoi_volume_A3": 13.4, "Bader_charge_e": 0.25}, "top_over_its_two_ends_eV": {"r²SCAN": [0.73, 0.58]}, "top_over_the_lowest_form_eV": {"r²SCAN": 0.73}}], "lowest_route_along_[-101]": {"hops_in_a_repeat": 13, "repeat_A": {"[-101]": 2.53, "[1-21]": 4.38}, "highest_hop": 5, "migration_barrier_eV": {"r²SCAN": 0.73, "PBEsol": 0.74, "RPBE": 0.84}}, "lowest_route_along_[1-21]": {"hops_in_a_repeat": 13, "repeat_A": {"[-101]": 2.53, "[1-21]": 4.38}, "highest_hop": 5, "migration_barrier_eV": {"r²SCAN": 0.73, "PBEsol": 0.74, "RPBE": 0.84}}}, {"defect": "Mg as an interstitial, or on a site beside an interstitial Cu atom", "not_calculated": "The learned potential put this defect's forms, and any routes that it found, over 1 eV above another's."}], "result": {"in the perfect crystal": {"carried_in_r²SCAN_by": "Mg in place of Cu, with one Cu vacancy", "activation_energy_eV": {"r²SCAN": 1.79, "PBEsol": 1.88, "RPBE": 1.55}}, "along [-101]": {"carried_in_r²SCAN_by": "Mg in place of Cu, with one Cu vacancy", "activation_energy_eV": {"r²SCAN": 0.87, "PBEsol": 0.99, "RPBE": 0.88}}, "along [1-21]": {"carried_in_r²SCAN_by": "Mg in place of Cu, with one Cu vacancy", "activation_energy_eV": {"r²SCAN": 0.87, "PBEsol": 0.99, "RPBE": 0.88}}, "segregation_energy_eV_negative_if_bound": {"r²SCAN": -1.15, "PBEsol": -1.09, "RPBE": -1.1}, "easiest_top_over_the_lowest_state_in_the_perfect_crystal_eV": {"r²SCAN": -0.28, "PBEsol": -0.09, "RPBE": -0.22}, "easiest_direction_less_the_perfect_crystal_eV": {"r²SCAN": -0.91, "PBEsol": -0.89, "RPBE": -0.66}, "agreement": "The methods agree on the sign. In r²SCAN, PBEsol and RPBE the activation energy is lower along the interface. They span 0.25 eV, or 27% of the largest.", "with_the_segregation_energy_counted": {"about": "That difference plus the segregation energy is the change in the activation energy of the flux of Mg, while it's dilute and in equilibrium with the perfect crystal. A strongly bound one soon fills its sites, and then gains less.", "easiest_direction_less_the_perfect_crystal_eV": {"r²SCAN": -2.07, "PBEsol": -1.97, "RPBE": -1.77}, "agreement": "The methods agree on the sign. In r²SCAN, PBEsol and RPBE that flux has a lower activation energy along the interface. They span 0.30 eV, or 14% of the largest."}, "log10_rates": {"about": "The common logarithm of (kT/h) exp(−E/kT), per second, with that activation energy as E. The prefactor is assumed, and entropies and correlation are left out, so it may be off by a few powers of ten.", "at_100_C": {"easiest direction": {"r²SCAN": 1.1, "PBEsol": -0.5, "RPBE": 1.0, "spread": 1.6}, "perfect crystal": {"r²SCAN": -11.3, "PBEsol": -12.5, "RPBE": -8.0, "spread": 4.5}}, "at_400_C": {"easiest direction": {"r²SCAN": 6.6, "PBEsol": 5.7, "RPBE": 6.6, "spread": 0.9}, "perfect crystal": {"r²SCAN": -0.3, "PBEsol": -0.9, "RPBE": 1.5, "spread": 2.4}}}}, "structures": {"of": "Mg in place of Cu, with one Cu vacancy, at the interface, relaxed in r²SCAN", "cell_A": [[7.5849, 4.3791, 0.0], [-7.5849, 4.3791, 0.0], [0.0, 0.0, 23.9352]], "interface_at_z_A": 11.97, "symbols": "Ta Ta Ta N N N Ta Ta Ta N N N Ta Ta Ta N N N Cu Cu Cu Cu Cu Cu Cu Cu Cu Cu Cu Cu N N N Ta Ta Ta N N N Ta Ta Ta N N N N N N Ta Ta Ta N N N Ta Ta Ta N N N N N N Ta Ta Ta N N N Ta Ta Ta N N N Cu Cu Cu Cu Cu Cu Cu Cu Cu Cu Cu Cu Cu Cu Cu Cu Cu Cu Cu Cu Cu Cu Cu Cu Cu Cu Cu Cu Cu Cu Cu Cu Cu Cu Cu Cu Cu Cu Cu Cu Cu Cu Cu Cu Cu Cu Cu Cu Cu Cu Cu Cu Cu Cu Cu Cu Cu Cu Cu Cu Cu Cu Cu Cu Cu Cu Cu Cu Cu Cu Mg", "lowest_form_A": [[-1.68, 2.92, 19.83], [3.37, 0.01, 19.83], [0.84, 1.46, 19.83], [1.68, 2.92, 20.98], [1.68, 0.0, 21.09], [-0.84, 1.46, 21.1], [-4.21, 7.3, 19.83], [0.84, 4.39, 19.83], [-1.69, 5.84, 19.83], [-0.84, 7.3, 20.98], [-0.84, 4.38, 21.09], [-3.37, 5.84, 21.1], [0.85, 7.3, 19.83], [5.9, 4.39, 19.83], [3.37, 5.84, 19.83], [4.21, 7.3, 20.98], [4.21, 4.38, 21.09], [1.68, 5.84, 21.1], [1.68, 2.92, 22.86], [2.97, 0.68, 22.65], [0.45, 0.78, 22.65], [-0.9, 2.92, 22.65], [-0.84, 7.3, 22.86], [0.45, 5.06, 22.65], [-2.08, 5.16, 22.65], [-3.43, 7.3, 22.65], [4.21, 7.3, 22.86], [5.5, 5.06, 22.65], [2.98, 5.16, 22.65], [1.63, 7.3, 22.65], [1.71, 2.83, 12.78], [1.7, -0.05, 12.8], [-0.86, 1.48, 12.77], [-1.68, 2.91, 14.01], [3.38, -0.02, 14.06], [0.83, 1.43, 13.99], [1.69, 2.91, 15.49], [1.68, -0.02, 15.52], [-0.84, 1.45, 15.5], [3.37, 2.91, 16.92], [3.37, -0.01, 16.93], [0.84, 1.45, 16.92], [1.69, 2.92, 18.34], [1.68, -0.0, 18.34], [-0.84, 1.46, 18.34], [-0.84, 7.28, 12.86], [-0.85, 4.38, 12.76], [-3.36, 5.8, 12.77], [-4.2, 7.28, 14.01], [0.86, 4.35, 13.99], [-1.69, 5.82, 14.03], [-0.84, 7.29, 15.51], [-0.83, 4.37, 15.5], [-3.36, 5.83, 15.51], [0.84, 7.29, 16.93], [0.84, 4.37, 16.92], [-1.68, 5.83, 16.93], [-0.84, 7.3, 18.34], [-0.84, 4.38, 18.34], [-3.37, 5.84, 18.35], [4.2, 7.3, 12.88], [4.2, 4.38, 12.76], [1.69, 5.83, 12.77], [0.85, 7.28, 14.03], [5.9, 4.37, 13.99], [3.37, 5.82, 14.02], [4.22, 7.28, 15.52], [4.22, 4.37, 15.5], [1.68, 5.82, 15.5], [5.9, 7.29, 16.92], [5.9, 4.37, 16.92], [3.37, 5.83, 16.93], [4.22, 7.29, 18.34], [4.21, 4.37, 18.34], [1.68, 5.83, 18.34], [2.95, 2.21, 0.84], [4.22, 0.05, 0.84], [1.68, 0.04, 0.78], [0.39, 2.23, 0.84], [-0.85, 1.54, 2.91], [-2.11, 3.73, 2.88], [0.41, 3.73, 2.88], [1.67, 1.53, 2.89], [0.41, 0.84, 4.96], [-0.86, 3.04, 4.95], [1.67, 3.04, 4.94], [2.94, 0.84, 4.96], [1.68, 0.15, 7.01], [0.4, 2.35, 6.99], [2.95, 2.35, 7.0], [4.19, 0.15, 7.03], [0.35, 3.85, 9.03], [1.66, 1.67, 9.02], [-0.83, 1.65, 9.12], [-2.13, 3.85, 9.09], [1.62, 3.26, 10.94], [-0.89, 3.07, 11.21], [0.42, 6.59, 0.84], [1.69, 4.43, 0.84], [-0.85, 4.42, 0.77], [-2.14, 6.61, 0.84], [-3.38, 5.92, 2.9], [-4.64, 8.11, 2.88], [-2.12, 8.11, 2.88], [-0.86, 5.91, 2.89], [-2.13, 5.22, 4.95], [-3.38, 7.42, 4.94], [-0.85, 7.41, 4.96], [0.4, 5.22, 4.95], [-0.87, 4.54, 6.99], [-2.13, 6.72, 7.02], [0.41, 6.71, 7.03], [1.66, 4.54, 7.01], [-2.11, 8.22, 9.06], [-0.86, 6.01, 9.08], [-3.41, 6.04, 9.13], [-4.64, 8.24, 9.04], [-0.85, 7.46, 11.0], [0.37, 5.28, 11.22], [-2.18, 5.34, 11.19], [-3.39, 7.6, 11.11], [5.48, 6.59, 0.84], [6.75, 4.43, 0.84], [4.21, 4.42, 0.77], [2.92, 6.61, 0.84], [1.67, 5.92, 2.91], [0.42, 8.1, 2.89], [2.94, 8.11, 2.89], [4.2, 5.91, 2.89], [2.94, 5.22, 4.95], [1.68, 7.41, 4.97], [4.2, 7.41, 4.96], [5.47, 5.22, 4.96], [4.21, 4.53, 7.0], [2.94, 6.71, 7.05], [5.47, 6.72, 7.03], [6.74, 4.54, 7.02], [2.9, 8.22, 9.11], [4.23, 6.0, 9.1], [1.66, 6.02, 9.16], [0.42, 8.24, 9.09], [4.2, 7.48, 11.01], [5.65, 5.26, 11.2], [2.98, 5.37, 11.22], [1.59, 7.48, 11.2], [2.64, 1.08, 11.43]], "top_of_the_easiest_route_A": [[-1.68, 2.92, 19.83], [3.37, 0.01, 19.83], [0.84, 1.46, 19.83], [1.68, 2.92, 20.98], [1.68, 0.0, 21.09], [-0.84, 1.46, 21.1], [-4.21, 7.3, 19.83], [0.84, 4.39, 19.83], [-1.69, 5.84, 19.83], [-0.84, 7.3, 20.98], [-0.84, 4.38, 21.09], [-3.37, 5.84, 21.1], [0.85, 7.3, 19.83], [5.9, 4.39, 19.83], [3.37, 5.84, 19.83], [4.21, 7.3, 20.98], [4.21, 4.38, 21.09], [1.68, 5.84, 21.1], [1.68, 2.92, 22.86], [2.97, 0.68, 22.65], [0.45, 0.78, 22.65], [-0.9, 2.92, 22.65], [-0.84, 7.3, 22.86], [0.45, 5.06, 22.65], [-2.08, 5.16, 22.65], [-3.43, 7.3, 22.65], [4.21, 7.3, 22.86], [5.5, 5.06, 22.65], [2.98, 5.16, 22.65], [1.63, 7.3, 22.65], [1.73, 2.91, 12.84], [1.7, -0.01, 12.75], [-0.84, 1.47, 12.76], [-1.68, 2.93, 14.0], [3.38, 0.01, 14.05], [0.84, 1.46, 14.01], [1.68, 2.92, 15.5], [1.68, 0.0, 15.51], [-0.84, 1.47, 15.5], [3.37, 2.92, 16.92], [3.37, 0.01, 16.93], [0.84, 1.46, 16.92], [1.69, 2.92, 18.34], [1.68, 0.0, 18.34], [-0.84, 1.46, 18.34], [-0.86, 7.3, 12.84], [-0.81, 4.37, 12.77], [-3.38, 5.84, 12.79], [-4.2, 7.31, 14.0], [0.85, 4.38, 14.02], [-1.68, 5.83, 14.0], [-0.84, 7.3, 15.5], [-0.84, 4.38, 15.5], [-3.36, 5.85, 15.51], [0.84, 7.3, 16.92], [0.84, 4.38, 16.92], [-1.68, 5.84, 16.92], [-0.84, 7.3, 18.34], [-0.84, 4.38, 18.34], [-3.37, 5.84, 18.34], [4.21, 7.35, 12.85], [4.22, 4.41, 12.78], [1.69, 5.84, 12.78], [0.85, 7.31, 14.02], [5.9, 4.39, 14.01], [3.37, 5.85, 14.01], [4.22, 7.3, 15.51], [4.21, 4.39, 15.5], [1.68, 5.85, 15.51], [5.9, 7.3, 16.92], [5.9, 4.38, 16.92], [3.37, 5.84, 16.92], [4.21, 7.3, 18.34], [4.21, 4.38, 18.34], [1.68, 5.84, 18.34], [2.95, 2.16, 0.84], [4.22, 0.01, 0.84], [1.68, -0.0, 0.77], [0.39, 2.19, 0.84], [-0.86, 1.46, 2.91], [-2.12, 3.64, 2.88], [0.4, 3.65, 2.89], [1.66, 1.45, 2.88], [0.4, 0.72, 4.95], [-0.87, 2.91, 4.96], [1.66, 2.91, 4.94], [2.93, 0.72, 4.93], [1.68, -0.01, 6.98], [0.37, 2.18, 7.02], [2.92, 2.18, 6.98], [4.18, -0.03, 6.98], [0.33, 3.65, 9.07], [1.65, 1.47, 9.04], [-0.9, 1.45, 9.17], [-2.16, 3.66, 9.07], [1.6, 3.0, 10.97], [0.39, 0.88, 11.2], [-0.99, 3.0, 11.22], [0.42, 6.54, 0.84], [1.69, 4.39, 0.84], [-0.85, 4.38, 0.78], [-2.13, 6.57, 0.84], [-3.38, 5.83, 2.9], [-4.64, 8.02, 2.88], [-2.12, 8.02, 2.89], [-0.86, 5.83, 2.89], [-2.13, 5.1, 4.95], [-3.39, 7.29, 4.95], [-0.85, 7.29, 4.96], [0.4, 5.1, 4.97], [-0.88, 4.38, 7.02], [-2.12, 6.56, 7.0], [0.41, 6.55, 7.05], [1.66, 4.36, 7.04], [-2.13, 7.97, 9.11], [-0.9, 5.82, 9.14], [-3.42, 5.8, 8.98], [-4.63, 8.0, 9.09], [-0.57, 7.42, 10.98], [0.33, 5.09, 11.24], [-2.59, 6.44, 11.13], [5.47, 6.54, 0.84], [6.75, 4.39, 0.84], [4.2, 4.38, 0.77], [2.92, 6.57, 0.84], [1.67, 5.83, 2.91], [0.42, 8.02, 2.88], [2.93, 8.02, 2.88], [4.19, 5.82, 2.88], [2.93, 5.09, 4.96], [1.67, 7.28, 4.96], [4.19, 7.28, 4.94], [5.46, 5.1, 4.96], [4.2, 4.35, 7.02], [2.91, 6.53, 7.02], [5.45, 6.55, 7.03], [6.72, 4.38, 7.03], [2.92, 7.99, 9.05], [4.19, 5.76, 9.07], [1.65, 5.79, 9.18], [0.47, 8.07, 9.03], [4.21, 7.18, 10.98], [5.45, 4.93, 11.22], [2.99, 5.02, 11.24], [1.74, 7.22, 11.22], [2.96, 0.75, 11.3]]}, "run_times": ["search for forms and paths on the learned potential PET-MAD, 14 runs (107 to 147 atoms): 2 to 4,138 s each on 8 vCPUs (AMD EPYC, Intel Xeon).", "search for forms and paths on the learned potential PET-MAD, 2 runs (146 to 148 atoms): 743 to 5,626 s each on 16 vCPUs (AMD EPYC, Intel Xeon).", "force constants on the learned potential PET-MAD, from which DFT's optimiser starts, 7 runs (146 to 147 atoms): 64 to 205 s each on 8 vCPUs (AMD EPYC, Intel Xeon).", "r²SCAN relaxations of forms, paths and saddles in the DFT code, 10 runs (146 to 147 atoms): 13 to 113 s each on one H100.", "r²SCAN single point, with a search for lower electronic states, in the DFT code, 16 runs (107 to 147 atoms): 39 to 95 s each on one H100.", "PBEsol stresses of the perfect crystal, for its lattice, in the DFT code (1 atoms): 4 s on 16 vCPUs (AMD EPYC).", "PBEsol single point, with a search for lower electronic states, in the DFT code, 9 runs (107 to 147 atoms): 23 to 56 s each on one H100.", "RPBE stresses of the perfect crystal, for its lattice, in the DFT code (1 atoms): 5 s on 16 vCPUs (AMD EPYC).", "RPBE single point, with a search for lower electronic states, in the DFT code, 9 runs (107 to 147 atoms): 25 to 38 s each on one H100.", "r²SCAN single point, with a search for lower electronic states, in the DFT code (147 atoms): 881 s on 16 vCPUs (AMD EPYC).", "PBEsol single point, with a search for lower electronic states, in the DFT code (147 atoms): 477 s on 16 vCPUs (AMD EPYC).", "RPBE single point, with a search for lower electronic states, in the DFT code (147 atoms): 590 s on 16 vCPUs (AMD EPYC).", "r²SCAN relaxations of forms, paths and saddles in the DFT code, 5 runs (107 to 108 atoms): 171 to 341 s each on 8 vCPUs (AMD EPYC, AMD EPYC 9755)."]}